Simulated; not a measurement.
{"property": "ideal tensile strength", "host": "GaAs", "host_structure": "zinc-blende", "load": "tension along [1 1 1]", "guest": "Te on 1 of 8 As sites", "cell": "Ga8As7Te", "series": ["The ideal strength of zinc-blende GaAs in tension along [1 1 1], with a guest on 1 of 8 As sites", "The ideal strength of zinc-blende GaAs in tension along [1 1 1], by its share of Te on As sites"], "definition": "The crystal is stretched along [1 1 1], which is z, with its atoms and the other five stresses relaxed. The x axis is along [1 -1 0]. The guests form an ordered, neutral superlattice, whether or not so much would dissolve. Its planes of guests can set the peak, so a random solution's strength may be quite different. The ideal strength is the first peak of the true stress against the engineering strain, along a path that keeps the cell's periodicity and the symmetry that the load leaves. It is an upper bound for a crystal with no defects, and real ones usually fail far below it.", "method": "r²SCAN, PBEsol and RPBE each relaxed the crystal and followed its own path, in VASP 6.6.1 (a patched build), in a cell of 16 atoms with 216 k-points and Gaussian smearing of 0.1 eV. All values are from plane waves to 600 eV and the PAW datasets Ga_h, As_d and Te (but Te_GW in HSE06). Stresses were corrected for the basis's Pulay stress. An optimiser of ours relaxed whatever the load's symmetry leaves free, until what was left should change the stress by about 1% or 0.02 GPa, though a point, even the peak, can be some 6% high where the crystal is about to give way. The highest point was then nudged, within that symmetry, and relaxed again more tightly. A fall of under 2% or 0.1 GPa isn't counted as a peak. The peak is the highest calculated point, so its strain can be off by half a step, and its stress can be about 2% low. HSE06 is a single point at r²SCAN's peak, on 8 k-points. Its stress is the slope of its energy along that path, with r²SCAN's change to the finer mesh added, so it only estimates its own peak. The runs had no spin, and at the highest stress a start from parallel moments found no lower state. With no load, the cell was also relaxed from a shake, which found nothing over 0.015 eV lower. It was then relaxed with each unlike bond of the guest pulled open by 1 Å, and with two open, which found nothing over 0.01 eV lower. The pure host's path, on its own usual k-mesh, was tested near its highest stress, and further back if it was unstable there. The test took the phonons by finite displacements (Phonopy), at the 16 wavevectors of a supercell of 32 atoms with 54 k-points, and long waves in every direction from the elastic constants under that stress. It misses instabilities at other wavevectors, and any that has healed by that strain. Wavevectors are in the conventional cell's reciprocal vectors. Gaps are those on the k-mesh. There is no spin–orbit coupling, zero-point motion or temperature.", "known_errors": "Values of this sort haven't been checked against measurements. In a sample of cases, a finer k-mesh with less smearing moved most peaks by under 1%, but several metals' by up to 7%. Where a curve pauses, the mesh can also decide whether that pause counts as the first peak, and so change the value severalfold. Single points in a second code, our DFT code, on the same structures gave most peak stresses within 2%, and all over 1 GPa within 6%. Where PBEsol's peak was estimated in the same way as HSE06's, as a test, it missed that functional's own by 1% at the median, but by over 10% in a few cases. With free carriers the first slope is less certain than the peak. On the finer mesh with less smearing it rose by 6% with B in Si, though it didn't move with Si in AlN.", "peak_stress_GPa": {"r2SCAN": 10.2, "PBEsol": 10.3, "RPBE": 7.51, "HSE06": 10.2}, "agreement": "The methods span 2.79 GPa, or 29% of their mean size.", "strain_at_the_peak_percent": {"r2SCAN": 15.0, "PBEsol": 16.0, "RPBE": 13.8}, "how_the_path_ends": {"r2SCAN, PBEsol and RPBE": "The stress passes through a smooth peak."}, "earlier_instability": "Whether a distortion that the path forbids sets in earlier wasn't tested. In r²SCAN, in the pure host, no tested phonon or long wave is clearly unstable at a strain of 15.0%, where the stress is 100% of its highest.", "pure_host_peak_stress_on_the_same_k_points_GPa": {"r2SCAN": 13.1, "PBEsol": 12.9, "RPBE": 9.57}, "change_from_the_pure_host_percent": {"r2SCAN": -22.6, "PBEsol": -19.7, "RPBE": -21.5}, "agreement_on_the_change": "The methods agree on the sign. They span 2.9 percentage points, or 14% of their mean size.", "unstrained_crystal": {"space_group": "F-43m (216)", "conventional_cell_to_which_the_indices_refer_as_a_mean_over_the_supercell": {"r2SCAN": {"a_ang": 5.77}, "PBEsol": {"a_ang": 5.756}, "RPBE": {"a_ang": 5.921}}, "volume_that_the_guest_adds_good_to_about_1_r2SCAN_ang3": 19.7, "structure_r2SCAN": {"cell_ang": [[-4.08, -2.356, 6.663], [4.08, -2.356, 6.663], [0.0, 4.711, 6.663]], "atoms_ang": ["Ga 0.000 0.000 -0.202", "Ga 0.000 2.546 3.399", "As 0.000 2.334 5.845", "Ga 2.205 -1.273 3.399", "As 2.021 -1.167 5.845", "Ga 2.057 1.188 6.656", "As 2.021 1.167 9.146", "Ga -2.205 -1.273 3.399", "As -2.021 -1.167 5.845", "Ga -2.057 1.188 6.656", "As -2.021 1.167 9.146", "Ga 0.000 -2.375 6.656", "As 0.000 -2.334 9.146", "Ga 0.000 0.000 10.015", "As 0.000 0.000 12.493", "Te 0.000 0.000 2.499"]}}, "path_r2SCAN": {"columns": ["strain_percent", "stress_GPa", "energy_meV_per_atom", "volume_change_percent", "strain_along_x_percent", "strain_along_y_percent", "the_Ga–Te_bond_that_stretches_most_ang", "gap_eV"], "rows": ["0.0 | 0.0 | 0.0 | 0.0 | 0.0 | 0.0 | 2.7 | 0.0", "1.0 | 0.49 | 0.3 | 0.3 | -0.4 | -0.4 | 2.706 | 0.0", "2.5 | 1.85 | 2.9 | 1.1 | -0.7 | -0.7 | 2.727 | 0.0", "5.0 | 4.14 | 13.9 | 2.5 | -1.2 | -1.2 | 2.77 | 0.0", "7.5 | 6.36 | 33.1 | 4.2 | -1.5 | -1.5 | 2.832 | 0.0", "10.0 | 8.19 | 59.5 | 6.0 | -1.8 | -1.8 | 2.907 | 0.0", "12.5 | 9.54 | 91.5 | 7.8 | -2.1 | -2.1 | 3.002 | 0.0", "15.0 | 10.2 | 126.9 | 9.9 | -2.2 | -2.2 | 3.176 | 0.0", "16.2 | 10.1 | 145.1 | 11.0 | -2.3 | -2.3 | 3.286 | 0.0", "17.5 | 9.64 | 162.8 | 12.3 | -2.2 | -2.2 | 3.48 | 0.0"]}, "path_PBEsol_strain_percent_and_stress_GPa": "0.0 0.01; 1.0 0.47; 2.5 1.77; 5.0 3.96; 7.5 6.1; 10.0 7.95; 12.5 9.33; 15.0 10.2; 16.0 10.3; 17.5 10.1; 20.0 8.7", "path_RPBE_strain_percent_and_stress_GPa": "0.0 -0.02; 1.0 0.48; 2.5 1.64; 5.0 3.5; 7.5 5.17; 10.0 6.52; 12.5 7.41; 13.8 7.51; 15.0 7.43; 16.2 7.14; 17.5 6.65", "at_the_highest_stress_r2SCAN": {"space_group": "R3m (160)", "stresses_xx_yy_zz_yz_xz_xy_GPa_tension_positive": [-0.01, -0.01, 10.2, 0.0, 0.0, 0.0], "bonds_in_the_cell_with_their_lengths_unstrained_and_here_ang": ["1 Ga–Te: 2.70 to 3.18", "3 Ga–As: 2.49 to 2.91", "1 Ga–As: 2.48 to 2.76", "3 Ga–As: 2.46 to 2.70", "6 Ga–As: 2.46 to 2.48", "6 Ga–As: 2.49 to 2.51", "3 Ga–As: 2.49 to 2.50", "3 Ga–Te: 2.70 to 2.70", "3 Ga–As: 2.48 to 2.48", "3 Ga–As: 2.46 to 2.44"], "structure": {"cell_ang": [[-3.989, -2.303, 7.662], [3.989, -2.303, 7.662], [0.0, 4.606, 7.662]], "atoms_ang": ["Ga 0.000 0.000 -0.347", "Ga 0.000 2.453 3.958", "As 0.000 2.253 6.653", "Ga 2.124 -1.226 3.958", "As 1.951 -1.126 6.653", "Ga 2.021 1.167 7.663", "As 1.979 1.143 10.570", "Ga -2.124 -1.226 3.958", "As -1.951 -1.126 6.653", "Ga -2.021 1.167 7.663", "As -1.979 1.143 10.570", "Ga 0.000 -2.334 7.663", "As 0.000 -2.285 10.570", "Ga 0.000 0.000 11.581", "As 0.000 0.000 14.338", "Te 0.000 0.000 2.829"]}}, "gaps_there_on_HSE06's_mesh_eV": {"HSE06": 0.0, "r2SCAN": 0.0}, "run_times": ["r²SCAN relaxation of the crystal, in VASP, 2 runs (2 atoms): 92 to 220 s each on 16 vCPUs (AMD EPYC).", "r²SCAN relaxations of the crystal with its guest, in VASP (16 atoms): 1,951 s on 32 vCPUs (AMD EPYC).", "r²SCAN relaxation of the crystal, in VASP, 2 runs (16 atoms): 11,713 to 15,096 s each on 32 vCPUs (Intel Xeon).", "r²SCAN relaxations along the path, in VASP, 6 runs (16 atoms): 1,218 to 2,330 s each on 32 vCPUs (AMD EPYC, Intel Xeon).", "r²SCAN relaxations along the path, in VASP, 3 runs (2 atoms): 482 to 1,261 s each on 16 vCPUs (AMD EPYC).", "r²SCAN phonons and stiffness of the unstrained crystal, in VASP (32 atoms): 3,883 s on 32 vCPUs (AMD EPYC).", "r²SCAN phonons and stiffness of the strained crystal, in VASP (32 atoms): 9,867 s on 32 vCPUs (AMD EPYC).", "r²SCAN single point at the peak, and a trial of moments, in VASP (16 atoms): 1,533 s on 32 vCPUs (AMD EPYC).", "HSE06 single point at the peak, in VASP (16 atoms): 2,984 s on 32 vCPUs (AMD EPYC).", "r²SCAN single point at the peak, in VASP (16 atoms): 214 s on 32 vCPUs (AMD EPYC).", "PBEsol relaxation of the crystal, in VASP (16 atoms): 116 s on 32 vCPUs (Intel Xeon).", "PBEsol relaxations along the path, in VASP, 2 runs (16 atoms): 959 to 1,239 s each on 32 vCPUs (AMD EPYC, Intel Xeon).", "PBEsol relaxation of the crystal, in VASP (2 atoms): 13 s on 16 vCPUs (AMD EPYC).", "PBEsol relaxations along the path, in VASP (2 atoms): 256 s on 16 vCPUs (AMD EPYC).", "RPBE relaxation of the crystal, in VASP (16 atoms): 418 s on 32 vCPUs (AMD EPYC).", "RPBE relaxations along the path, in VASP, 2 runs (16 atoms): 696 to 1,482 s each on 32 vCPUs (AMD EPYC).", "RPBE relaxation of the crystal, in VASP (2 atoms): 30 s on 16 vCPUs (AMD EPYC).", "RPBE relaxations along the path, in VASP (2 atoms): 300 s on 16 vCPUs (AMD EPYC)."]}